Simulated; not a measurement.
{"formula": "La3Y13O24", "space_group": "C2", "property": "surface energy and band edges", "of": {"face": "(1 1 0)", "terminations": ["Y, with 3 O at 0.09 Å beneath it as cut", "O, with LaO at 0.14 Å beneath it as cut"]}, "method": {"name": "r²SCAN on a slab", "program": "dft"}, "notes": ["The cut breaks 12.2 Y–O (2.24 to 2.35 Å) and 2.4 La–O (2.43 to 2.44 Å) bonds per nm², for the two new faces together.", "The slab's two sides differ, so its energy and stress are their means, and any pair of numbers is in the order of the terminations.", "The slab is bare and stoichiometric. A learned potential (PET-OMat) chose its cut.", "The remaining notes are on the crystal's structure and ground state.", "The gap in r²SCAN is typically 20 to 30% too narrow, by our tests."], "caution": "Some of these results are doubtful; see the notes after them.", "values": {"mean_surface_energy_J_per_m2": null, "ionisation_energy_eV": null, "electron_affinity_eV": null}, "structure": {"cell": {"a": 15.157, "b": 10.759, "c": 10.746, "beta": 134.78}, "sites": [["La", "2a", 0, 0, 0], ["La", "4c", 0.2199, 0.5264, 0.9707], ["Y", "2a", 0, 0.4899, 0], ["Y", "2b", 0, 0.0599, 0.5], ["Y", "2b", 0, 0.5624, 0.5], ["Y", "4c", 0.0048, 0.7742, 0.2538], ["Y", "4c", 0.0065, 0.2806, 0.2618], ["Y", "4c", 0.2191, 0.0282, 0.4716], ["Y", "4c", 0.2476, 0.7792, 0.7123], ["Y", "4c", 0.2492, 0.2751, 0.7792], ["O", "4c", 0.0971, 0.406, 0.7005], ["O", "4c", 0.0968, 0.6467, 0.9926], ["O", "4c", 0.098, 0.9076, 0.4873], ["O", "4c", 0.1056, 0.153, 0.2232], ["O", "4c", 0.1229, 0.1422, 0.771], ["O", "4c", 0.1275, 0.9043, 0.9759], ["O", "4c", 0.1298, 0.636, 0.478], ["O", "4c", 0.131, 0.4204, 0.2822], ["O", "4c", 0.1329, 0.3649, 0.0162], ["O", "4c", 0.134, 0.6855, 0.7497], ["O", "4c", 0.1421, 0.1761, 0.5242], ["O", "4c", 0.1487, 0.8749, 0.2736]], "relaxed_in": "r²SCAN", "starting_structure": "a guess, made by putting other elements into another crystal's structure, and relaxing or resizing it with learned potentials", "slab": {"atoms": 120, "thickness_A": 22.8, "surface_cell": {"a": 9.29, "b": 9.33, "gamma": 70.5}}}, "ground_state": {"method": "r²SCAN", "program": "dft", "energy_above_hull_meV_per_atom": 17, "magnetic_order": "none"}, "notes_on_the_results": {"notes": ["As cut, the slab has an electric field inside, from a polar cut or from charge that passes between its sides, and it wasn't relaxed. Another termination of this face needn't have one. Such a field tilts a slab's levels, and makes its energy depend on its thickness. So its figures are unreliable, and none is given as a value."], "on_the_method": {"known_error": "None applies, since it gives no value."}}, "run_times": {"this_property": ["The learned potential PET-OMat, first guess at the structure, which DFT may not use (40 atoms): 9 s on 4 vCPUs (AMD EPYC).", "The learned potential PET-OMat, screening and relaxations of candidate slabs, 5 runs: from 70 s (at most 128 atoms, 1 face) to 5.0 min (at most 128 atoms, 12 faces) on 16 vCPUs (AMD EPYC), summing to 15 min.", "r²SCAN single point, 16 runs: from 19 s (40 atoms, 32 k-points) to 3.9 min (240 atoms, 4 k-points, cell with vacuum) on 16 vCPUs (AMD EPYC), summing to 23 min.", "r²SCAN relaxation in a fixed cell, 4 runs (4 k-points, cell with vacuum): from 27 s (80 atoms, 5 steps) to 6.5 min (240 atoms, 6 steps) on 16 vCPUs (AMD EPYC), summing to 11 min.", "r²SCAN single point with band energies, 2 runs (bands at 14 k-points, cell with vacuum): 3.3 min (120 atoms, 9 k-points) and 14 min (240 atoms, 4 k-points) on 16 vCPUs (AMD EPYC).", "r²SCAN single point with band energies, 2 runs (40 atoms, bands at 1 k-point): 24 s (2×2×2 k-mesh) and 36 s (16 k-points) on 4 vCPUs (AMD EPYC).", "HSE06 single point with band energies (40 atoms, 2×2×2 k-mesh, bands at 1 k-point): 91 s on 16 vCPUs (Intel Xeon).", "HSE06 single point, 2 runs (cell with vacuum): 2.1 min (80 atoms, 4 k-points) and 2.7 min (160 atoms, 1 k-point) on 16 vCPUs (AMD EPYC).", "Together these used 19 vCPU-hours.", "These runs were for 6 cuts of its faces together."]}}